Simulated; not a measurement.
{"formula": "Ag15Nb2V3S20", "space_group": "P-42m", "property": "Bader charges", "method": {"name": "r²SCAN+rVV10, with Bader's analysis of the density", "program": "our DFT code", "known_error": "In our tests on over 100 crystals, our DFT code's and VASP's mean charges of an element differed by 0.01 e in the median, and by about 0.3 e at most, in perchlorates, where our DFT code's match a calculation with all the electrons."}, "notes": ["Sites are numbered by element in the order of the structure's list, and are given only where an element's atoms differ by 0.05 e or more.", "A Bader charge is not an oxidation state: in a salt it's usually smaller, and in an alloy it also counts how the atoms share the space.", "Our own script averages the atoms' charges, and gives any maximum of the density on a bond between two like atoms of a non-metal or metalloid to those atoms.", "The remaining notes are on the crystal's structure and ground state.", "r²SCAN+rVV10 puts Cu's and Ag's filled d levels too high, so such a compound's gap is typically 0.6 to 1.1 eV too narrow, and can close."], "structure": {"cell": {"a": 5.951, "c": 29.722}, "sites": [["Ag", "1a", 0, 0, 0], ["Ag", "2f", 0.5, 0, 0.5], ["Ag", "2g", 0, 0, 0.2016], ["Ag", "2g", 0, 0, 0.4006], ["Ag", "4m", 0, 0.5, 0.1009], ["Ag", "4m", 0, 0.5, 0.3012], ["Nb", "2g", 0, 0, 0.101], ["V", "1c", 0, 0, 0.5], ["V", "2g", 0, 0, 0.3013], ["S", "4n", 0.2173, 0.2173, 0.2579], ["S", "4n", 0.2175, 0.2175, 0.4567], ["S", "4n", 0.2175, 0.2175, 0.6555], ["S", "4n", 0.2269, 0.2269, 0.0552], ["S", "4n", 0.2272, 0.2272, 0.8534]], "relaxed_in": "r²SCAN+rVV10", "starting_structure": "a guess, made by putting other elements into another crystal's structure, and relaxing or resizing it with learned potentials"}, "values": {"mean_charges_e": {"Ag": 0.42, "Nb": 1.8, "V": 1.55, "S": -0.73}, "charges_of_unlike_sites_e": {"Ag1": 0.4, "Ag2": 0.44, "Ag3": 0.41, "Ag4": 0.43, "Ag5": 0.39, "Ag6": 0.44}, "mean_basin_volumes_Å3": {"Ag": 22.6, "Nb": 13.4, "V": 9.7, "S": 30.2}}, "ground_state": {"method": "r²SCAN+rVV10", "program": "our DFT code", "energy_above_hull_meV_per_atom": 51, "magnetic_order": "none"}, "notes_on_the_results": {"notes": ["The basins leave out 5% of the cell, where the density is under 0.001 electrons per bohr³."]}, "run_times": {"this_property": ["Our DFT code, r²SCAN+rVV10 single point with Bader charges (40 atoms, 50 k-points): 93 s on 16 vCPUs (AMD EPYC)."]}}